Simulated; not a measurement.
{"material": "I4/mmm MoSi₂(001) on R3m MoS₂(0001)", "family": "metals on semiconductors and insulators", "design": {"substrate": "MoS2 R3m", "film": "MoSi2", "fit": 1}, "method": "One abrupt interface between two stoichiometric slabs in vacuum, at 0 K, with the film strained to the substrate. Indices are on the axes of each space group's standard setting. Each crystal was relaxed beforehand in r²SCAN+rVV10 in VASP. The learned potential PET-MAD ranked its faces and endings, and with D3 chose the arrangement, and but for magnetic metals and some other magnets set the film's thinning and inner displacements and each slab's far face, which DFT holds as they are. r²SCAN+rVV10 in our DFT code (PAW, 480 eV, dipole correction) relaxed up to 6 Å on each side of the interface, and the same atoms of each slab alone, for up to three pairs of endings. The values are those of the pair with the highest work of separation less the cost of its two cuts, which is the potential's less what the bare slabs gain in DFT. Band edges are those of the unstrained bulk crystals in HSE06, plus any spin–orbit shift from r²SCAN in VASP, lined up by the atoms' potentials in each slab's middle, and followed to the interface along any field there.", "check_against_measurements": {"summary": "The barriers were compared with published measurements on 249 pairs, whatever face was measured and with a pair's two barriers related by its measured gap, and were 0.45 eV off for electrons and 0.53 for holes (root mean square), with the largest misses on wide gaps. Their differences between two substrates under one metal beat predicting none, though for electrons only narrowly without the gaps of over 5 eV, but those between two metals on one substrate didn't: they were 0.44 eV off against 0.38, though 70% of those measured at 0.2 eV or more had the right sign. The works were compared with those of 62 pairs, mostly from liquid drops on ceramics or glass and then raised by 28% (the median by which the solid metals' calculated surface energies exceed their liquids' measured surface tensions), and were 0.76 J/m² too high on average, most of all on nitrides, SiC and diamond, and their differences were worse than predicting none (1.04 against 0.54 J/m²). The dipole is unchecked. Where two metals' barriers were calculated to differ by 0.65 eV or more, the measured difference was typically a third of that, so a ranking of metals is the calculation's, and may not hold in real contacts. The 25 electron barriers that were calculated at 0.6 eV or less, with 1.5 eV or more for holes, were 0.5 eV too low on average. About a fifth of the library was added after this comparison: most of its magnets, ordered alloys and semimetals, every crystal of over 24 atoms, and those with Pr, Nd or a noble gas. Eleven electron barriers with those metals, seven of them Cr's, were then 0.77 eV off, or 0.43 without Cr on BN, which was 2.2 eV too low. Three more were stopped unfinished.", "properties": {"electron barrier": {"bar": "missed, with an error in a change of substrate of 0.63 eV, against a bar of 0.40 and 1.31 for predicting no change", "least_change_taken_as_resolved": "0.65 eV"}, "hole barrier": {"bar": "missed, with an error in a change of substrate of 0.80 eV, against a bar of 0.40 and 1.71 for predicting no change", "least_change_taken_as_resolved": "0.8 eV"}}, "failed": {"a barrier's change between two metals on one substrate": "an error of 0.44 eV, against a bar of 0.40 and 0.38 for predicting no change", "work of separation": "an error in a change of 1.04 J/m², against a bar of 0.45 and 0.54 for predicting no change"}}, "known_limit": "Against measurements of liquid metals on crystals with a gap, this method's works of separation did worse than predicting no change. They are those of ideal, clean faces, and can be many times the measured ones, above all on diamond, SiC and nitrides. Our DFT code often warns that a k-mesh, which is shifted off Γ, lacks the crystal's symmetry. For 107 bulk crystals with that warning, the HSE06 gaps were within 0.1 eV of VASP's. Its effect on the slabs is untested.", "warnings": ["Nothing tests how far the two crystals would react in time, or whether this interface could be grown. Other faces, endings or oxygen contents can give very different values."], "substrate": {"formula": "MoS2", "space_group": "R3m", "lattice_lengths_A": [3.178, 3.178, 18.608], "face": "(0001)", "cells_in_the_ending": 1, "outer_planes_before_relaxing": "S, Mo at 1.6 Å", "on_the_relaxed_bare_face": "each element's outermost atom lies at a depth of 0.0 Å for S and 1.6 Å for Mo", "hse06_gap_eV": 1.41, "r2scan_rvv10_gap_without_spin_orbit_coupling_eV": 1.02, "spin_orbit_coupling_included": true, "bare_ionisation_energy_eV": 5.74, "bare_electron_affinity_eV": 4.33}, "film": {"formula": "MoSi2", "space_group": "I4/mmm", "lattice_lengths_A": [3.198, 3.198, 7.817], "face": "(001)", "cells_in_the_ending": 1, "outer_planes_before_relaxing": "Si, Mo at 1.3 Å, Si at 2.6 Å", "on_the_relaxed_bare_face": "each element's outermost atom lies at a depth of 0.0 Å for Si and 1.2 Å for Mo", "note": "The lattice lengths are the unstrained crystal's, and the bare levels the strained film's.", "bare_work_function_eV": 4.6}, "fit": "5 cells of MoSi₂(001) on 6 of MoS₂(0001), with [100] along [1-210], in 52.5 Å² and 117 atoms; the film is strained by +3.3% and −0.6% in the plane and −0.1% along its normal", "values": {"electron_barrier_eV": 0.6, "hole_barrier_eV": 0.81, "work_of_separation_J_per_m2": 0.55, "shortest_distance_across_A": 2.62, "interface_dipole_eV": -0.33}, "standard_errors": {}, "definitions": {"electron_barrier_eV": "The substrate's conduction edge less the Fermi level.", "hole_barrier_eV": "The Fermi level less the substrate's valence edge.", "work_of_separation_J_per_m2": "The energy to part the interface into two relaxed slabs, with the film still strained.", "shortest_distance_across_A": "The shortest distance between an atom of the substrate and one of the film.", "interface_dipole_eV": "How far joining raises the film's levels against the substrate's, from where a common vacuum level puts them."}, "search": ["the learned potential PET-MAD, with D3's dispersion, relaxed 32 placings, and has a work of separation of 0.68 J/m² for this one", "MoS₂ ends, before relaxing and in one cell of its face, in S, Mo at 1.6 Å", "MoSi₂ ends, before relaxing and in one cell of its face, in Si, Mo at 1.3 Å, Si at 2.6 Å"], "other_endings": [], "bonding": "shortest distance across 2.62 Å (Si–S, the film's atom first); contacts within 1.17 times their covalent radii and 0.7 Å of both atoms' shortest: none", "structure": {"cell_A": [[3.178, 0.0, 0.0], [0.0, 16.511, 0.0], [0.0, 0.0, 48.0]], "symbols": "S Mo S S Mo S S Mo S S Mo S S Mo S S Mo S S Mo S S Mo S S Mo S S Mo S S Mo S S Mo S S Mo S S Mo S S Mo S S Mo S S Mo S S Mo S S Mo S S Mo S S Mo S S Mo S S Mo S S Mo S Si Mo Si Si Mo Si Si Mo Si Si Mo Si Si Mo Si Si Mo Si Si Mo Si Si Mo Si Si Mo Si Si Mo Si Si Mo Si Si Mo Si Si Mo Si Si Mo Si Si Mo Si", "substrate_atoms": 72, "positions_from_the_learned_potential_A": [[1.59, 0.93, 6.9], [1.59, 2.76, 8.45], [1.59, 0.93, 10.01], [3.18, 0.0, 13.04], [3.18, 1.83, 14.6], [0.0, 0.0, 16.15], [-0.0, 1.83, 19.25], [1.59, 0.92, 20.8], [0.0, 1.83, 22.35], [1.6, 0.93, 25.42], [1.6, 2.72, 27.02], [1.6, 0.83, 28.55], [3.18, 3.68, 6.9], [3.18, 5.51, 8.45], [3.18, 3.68, 10.01], [1.59, 2.75, 13.04], [1.59, 4.59, 14.6], [1.59, 2.75, 16.15], [1.59, 4.59, 19.25], [3.18, 3.67, 20.8], [1.59, 4.59, 22.35], [0.01, 3.67, 25.48], [0.01, 5.51, 27.06], [0.01, 3.65, 28.58], [1.59, 6.43, 6.9], [1.59, 8.26, 8.45], [1.59, 6.43, 10.01], [-0.0, 5.5, 13.04], [3.18, 7.34, 14.6], [0.0, 5.5, 16.15], [-0.0, 7.34, 19.25], [1.59, 6.42, 20.8], [0.0, 7.34, 22.35], [1.6, 6.36, 25.46], [1.6, 8.26, 26.92], [1.6, 6.51, 28.58], [3.18, 9.18, 6.9], [3.18, 11.02, 8.45], [3.18, 9.18, 10.01], [1.59, 8.26, 13.04], [1.59, 10.09, 14.6], [1.59, 8.26, 16.15], [1.59, 10.09, 19.25], [3.18, 9.17, 20.8], [1.59, 10.09, 22.35], [0.01, 9.12, 25.32], [0.01, 11.0, 26.82], [0.01, 9.24, 28.43], [1.59, 11.93, 6.9], [1.59, 13.77, 8.45], [1.59, 11.93, 10.01], [-0.0, 11.01, 13.04], [3.18, 12.84, 14.6], [0.0, 11.01, 16.15], [-0.0, 12.84, 19.25], [1.59, 11.92, 20.8], [0.0, 12.84, 22.35], [1.6, 11.91, 25.25], [1.6, 13.75, 26.81], [1.6, 11.92, 28.36], [3.18, 14.69, 6.9], [3.18, 0.01, 8.45], [3.18, 14.69, 10.01], [1.59, 13.76, 13.04], [1.59, 15.59, 14.6], [1.59, 13.76, 16.15], [1.59, 15.59, 19.25], [3.18, 14.68, 20.8], [1.59, 15.59, 22.35], [0.01, 14.72, 25.28], [0.01, 16.48, 26.95], [0.01, 14.59, 28.4], [1.61, 13.6, 41.1], [0.02, 15.25, 39.88], [1.61, 13.6, 38.62], [0.02, 11.95, 37.33], [1.61, 13.6, 36.06], [0.02, 15.26, 34.77], [1.61, 13.61, 33.51], [0.02, 15.26, 32.2], [1.61, 13.57, 31.08], [1.61, 10.3, 41.1], [0.02, 11.95, 39.88], [1.61, 10.3, 38.62], [0.02, 8.65, 37.33], [1.61, 10.3, 36.06], [0.02, 11.95, 34.78], [1.61, 10.28, 33.5], [0.02, 11.95, 32.24], [1.61, 10.33, 31.04], [1.61, 6.99, 41.1], [0.02, 8.65, 39.88], [1.61, 7.0, 38.62], [0.02, 5.35, 37.33], [1.61, 7.0, 36.06], [0.02, 8.64, 34.77], [1.61, 7.0, 33.5], [0.02, 8.63, 32.19], [1.61, 6.93, 31.0], [1.61, 3.69, 41.1], [0.02, 5.34, 39.88], [1.61, 3.69, 38.62], [0.02, 2.04, 37.33], [1.61, 3.69, 36.06], [0.02, 5.35, 34.78], [1.61, 3.69, 33.52], [0.02, 5.34, 32.24], [1.61, 3.72, 31.05], [1.61, 0.39, 41.1], [0.02, 2.04, 39.88], [1.61, 0.39, 38.62], [0.02, 15.25, 37.33], [1.61, 0.39, 36.06], [0.02, 2.04, 34.78], [1.61, 0.39, 33.49], [0.02, 2.05, 32.22], [1.61, 0.43, 30.99]], "relaxed_positions_A": [[1.59, 0.93, 6.9], [1.59, 2.76, 8.45], [1.59, 0.93, 10.01], [3.18, 0.0, 13.04], [3.18, 1.83, 14.6], [0.0, 0.0, 16.15], [0.0, 1.83, 19.25], [1.59, 0.92, 20.8], [0.0, 1.83, 22.35], [1.6, 0.93, 25.39], [1.6, 2.74, 26.98], [1.6, 0.85, 28.51], [3.18, 3.68, 6.9], [3.18, 5.51, 8.45], [3.18, 3.68, 10.01], [1.59, 2.75, 13.04], [1.59, 4.59, 14.6], [1.59, 2.75, 16.15], [1.59, 4.59, 19.25], [3.18, 3.67, 20.8], [1.59, 4.59, 22.35], [0.01, 3.68, 25.45], [0.01, 5.49, 27.04], [0.01, 3.63, 28.57], [1.59, 6.43, 6.9], [1.59, 8.26, 8.45], [1.59, 6.43, 10.01], [0.0, 5.5, 13.04], [3.18, 7.34, 14.6], [0.0, 5.5, 16.15], [0.0, 7.34, 19.25], [1.59, 6.42, 20.8], [0.0, 7.34, 22.35], [1.6, 6.39, 25.48], [1.6, 8.25, 26.98], [1.6, 6.44, 28.61], [3.18, 9.18, 6.9], [3.18, 11.02, 8.45], [3.18, 9.18, 10.01], [1.59, 8.26, 13.04], [1.59, 10.09, 14.6], [1.59, 8.26, 16.15], [1.59, 10.09, 19.25], [3.18, 9.17, 20.8], [1.59, 10.09, 22.35], [0.01, 9.13, 25.4], [0.01, 11.01, 26.89], [0.01, 9.23, 28.51], [1.59, 11.93, 6.9], [1.59, 13.77, 8.45], [1.59, 11.93, 10.01], [0.0, 11.01, 13.04], [3.18, 12.84, 14.6], [0.0, 11.01, 16.15], [0.0, 12.84, 19.25], [1.59, 11.92, 20.8], [0.0, 12.84, 22.35], [1.6, 11.9, 25.32], [1.6, 13.75, 26.85], [1.6, 11.95, 28.44], [3.18, 14.69, 6.9], [3.18, 0.01, 8.45], [3.18, 14.69, 10.01], [1.59, 13.76, 13.04], [1.59, 15.59, 14.6], [1.59, 13.76, 16.15], [1.59, 15.59, 19.25], [3.18, 14.68, 20.8], [1.59, 15.59, 22.35], [0.01, 14.69, 25.31], [0.01, 16.49, 26.92], [0.01, 14.62, 28.42], [1.61, 13.61, 41.28], [0.02, 15.26, 40.06], [1.61, 13.61, 38.8], [0.02, 11.96, 37.51], [1.61, 13.61, 36.24], [0.02, 15.26, 34.94], [1.61, 13.61, 33.65], [0.02, 15.28, 32.35], [1.6, 13.58, 31.19], [1.61, 10.3, 41.28], [0.02, 11.96, 40.06], [1.61, 10.31, 38.8], [0.02, 8.66, 37.51], [1.61, 10.31, 36.24], [0.02, 11.95, 34.95], [1.61, 10.29, 33.65], [0.02, 11.95, 32.39], [1.61, 10.32, 31.18], [1.61, 7.0, 41.28], [0.02, 8.65, 40.06], [1.61, 7.0, 38.8], [0.02, 5.35, 37.51], [1.61, 7.0, 36.24], [0.02, 8.65, 34.94], [1.61, 7.0, 33.67], [0.02, 8.62, 32.36], [1.61, 6.96, 31.17], [1.61, 3.7, 41.28], [0.02, 5.35, 40.06], [1.61, 3.7, 38.8], [0.02, 2.05, 37.51], [1.61, 3.7, 36.24], [0.02, 5.35, 34.95], [1.61, 3.7, 33.66], [0.02, 5.36, 32.39], [1.61, 3.72, 31.18], [1.61, 0.4, 41.28], [0.02, 2.05, 40.06], [1.61, 0.4, 38.8], [0.02, 15.26, 37.51], [1.61, 0.4, 36.24], [0.02, 2.05, 34.95], [1.61, 0.41, 33.67], [0.02, 2.05, 32.39], [1.61, 0.44, 31.18]], "largest_force_eV_per_A": 0.061}, "run_times": ["structure search with the learned potential PET-MAD and D3 (117 atoms): 199 s on 16 vCPUs (AMD EPYC).", "r²SCAN+rVV10 potentials and edges of a bulk crystal in our DFT code (3 atoms): 9 s on 16 vCPUs (AMD EPYC).", "HSE06 band edges of a bulk crystal in our DFT code (3 atoms): 17 s on 16 vCPUs (AMD EPYC).", "r²SCAN+rVV10 relaxation of a slab in our DFT code, 3 runs (45 to 117 atoms): 49 to 1,138 s each on 16 vCPUs (AMD EPYC, Intel Xeon).", "r²SCAN+rVV10 single point of a slab in our DFT code, 3 runs (45 to 117 atoms): 24 to 163 s each on 16 vCPUs (AMD EPYC)."]}